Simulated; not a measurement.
{"material": "amorphous Al₇₁La₂₄Si₅ oxide", "family": "silicate, aluminate and oxynitride glasses", "design": {"Al": 71, "Mg": 0, "Sr": 0, "La": 24, "Y": 0, "Sc": 0, "Ta": 0, "Ti": 0, "nitrogen": 0}, "nominal_atomic_percent": {"Al": 28.12, "La": 9.51, "Si": 1.98, "O": 60.4}, "method": "One small cell of this glass, which a learned potential quenched from the melt. r²SCAN in the DFT code relaxed the atoms without spin, in a cell whose volume the potential had set, and HSE06 was run on the result. A gap lies between a cell's highest filled and lowest empty levels at Γ, so tail and defect states count. The formation energy is from the elements' crystals and O₂ and N₂ molecules, with no correction. The quench is many orders of magnitude faster than any real melt's, and the glass has no hydrogen or pores, so a deposited film may be denser or lighter. This composition may crystallise or unmix when it is really melted.", "check_against_measurements": "None of these values has been checked against measurements.", "atoms_in_the_cell": {"Al": 22, "La": 8, "O": 49, "Si": 2}, "shows_crystalline_order": false, "formation_energy_ev_per_atom": -3.279, "r2scan_gap_ev": 4.006, "hse06_gap_ev": 4.982, "relaxation": {"converged": true, "steps": 5, "energy_change_ev": -0.075, "largest_force_left_ev_per_angstrom": 0.04}, "structure_from_the_learned_potential": {"cubic_cell_side_angstrom": 10.258, "positions_angstrom": {"Al": [[7.247, 4.827, 7.866], [7.679, 5.978, 3.479], [8.223, 7.574, 8.636], [2.411, 4.005, 4.259], [3.287, 9.289, 7.575], [7.775, 2.269, 9.638], [1.449, 9.776, 1.423], [9.626, 10.213, 9.398], [7.547, 8.978, 4.115], [9.072, 6.889, 5.895], [1.409, 2.532, 2.343], [2.905, 7.311, 10.171], [10.053, 2.23, 7.182], [8.469, 5.279, 0.419], [0.897, 8.112, 7.65], [5.291, 7.172, 8.341], [9.755, 2.885, 4.507], [0.979, 4.99, 6.88], [7.493, 3.172, 2.344], [9.0, 0.511, 2.045], [1.838, 1.827, 9.6], [6.694, 3.683, 5.167]], "La": [[0.972, 6.837, 2.974], [6.175, 10.087, 6.854], [4.53, 1.419, 3.227], [6.396, 8.504, 1.084], [3.646, 2.653, 6.845], [4.515, 5.002, 1.786], [4.334, 7.273, 4.623], [1.241, 0.082, 4.682]], "O": [[1.069, 4.799, 8.624], [5.081, 7.084, 2.446], [0.98, 0.331, 10.105], [5.779, 3.064, 2.22], [10.098, 1.754, 2.909], [5.09, 0.357, 1.058], [5.316, 2.604, 5.14], [4.44, 8.003, 7.021], [8.293, 6.267, 7.41], [4.347, 9.886, 8.919], [9.815, 1.436, 5.637], [2.5, 2.192, 4.843], [4.637, 7.187, 9.982], [6.383, 5.329, 4.499], [4.002, 0.39, 6.545], [10.186, 5.355, 0.739], [7.893, 4.094, 9.435], [7.271, 3.504, 6.788], [7.637, 7.645, 2.96], [1.629, 9.466, 6.863], [8.534, 9.974, 0.444], [2.46, 4.61, 6.007], [2.137, 8.202, 1.186], [1.286, 3.125, 0.492], [6.206, 1.533, 9.149], [7.661, 0.131, 3.096], [3.597, 1.995, 9.628], [3.053, 3.288, 2.623], [9.654, 8.651, 8.483], [8.499, 8.528, 5.57], [8.246, 2.198, 1.095], [5.674, 5.523, 8.02], [7.968, 6.848, 10.181], [9.035, 1.474, 8.546], [8.034, 3.176, 4.045], [2.256, 0.861, 2.223], [9.199, 6.038, 4.384], [7.745, 4.938, 1.992], [2.245, 8.281, 4.176], [0.478, 6.73, 6.617], [1.387, 2.094, 7.946], [2.491, 5.603, 0.417], [6.689, 8.364, 8.431], [2.295, 7.906, 8.657], [2.929, 5.62, 3.575], [0.743, 3.884, 3.602], [5.895, 9.205, 4.751], [10.055, 3.807, 6.3], [0.054, 9.445, 2.445]], "Si": [[4.813, 0.898, 9.822], [1.187, 4.725, 10.211]]}}, "structure_relaxed_by_dft": {"cubic_cell_side_angstrom": 10.258, "positions_angstrom": {"Al": [[7.249, 4.835, 7.854], [7.685, 5.967, 3.479], [8.221, 7.564, 8.638], [2.42, 4.002, 4.263], [3.296, 9.302, 7.561], [7.748, 2.252, 9.647], [1.451, 9.787, 1.43], [9.613, 10.213, 9.405], [7.577, 8.958, 4.103], [9.09, 6.878, 5.886], [1.404, 2.543, 2.353], [2.91, 7.321, 10.178], [10.047, 2.25, 7.177], [8.445, 5.257, 0.415], [0.905, 8.114, 7.649], [5.294, 7.187, 8.347], [9.752, 2.898, 4.502], [1.0, 4.997, 6.873], [7.49, 3.162, 2.347], [8.999, 0.499, 2.053], [1.829, 1.84, 9.601], [6.696, 3.696, 5.162]], "La": [[1.009, 6.846, 2.959], [6.182, 10.067, 6.817], [4.519, 1.424, 3.234], [6.384, 8.49, 1.105], [3.663, 2.662, 6.845], [4.507, 5.004, 1.765], [4.33, 7.254, 4.645], [1.221, 0.092, 4.663]], "O": [[1.083, 4.819, 8.621], [5.075, 7.078, 2.449], [0.969, 0.341, 10.108], [5.776, 3.059, 2.231], [10.097, 1.751, 2.922], [5.088, 0.344, 1.072], [5.314, 2.624, 5.136], [4.455, 8.022, 7.026], [8.296, 6.275, 7.4], [4.316, 9.878, 8.942], [9.787, 1.452, 5.637], [2.506, 2.198, 4.858], [4.638, 7.173, 9.988], [6.388, 5.34, 4.507], [4.009, 0.379, 6.515], [10.161, 5.347, 0.727], [7.87, 4.079, 9.423], [7.28, 3.514, 6.78], [7.654, 7.63, 2.95], [1.629, 9.476, 6.877], [8.531, 9.964, 0.45], [2.482, 4.617, 6.007], [2.158, 8.232, 1.18], [1.287, 3.139, 0.491], [6.176, 1.534, 9.163], [7.653, 0.114, 3.09], [3.585, 1.987, 9.649], [3.06, 3.287, 2.632], [9.652, 8.648, 8.485], [8.547, 8.518, 5.538], [8.235, 2.189, 1.098], [5.692, 5.546, 8.003], [7.945, 6.821, 10.169], [9.023, 1.471, 8.553], [8.033, 3.188, 4.042], [2.243, 0.876, 2.225], [9.212, 6.029, 4.378], [7.719, 4.93, 1.985], [2.238, 8.278, 4.175], [0.494, 6.735, 6.608], [1.381, 2.105, 7.946], [2.454, 5.627, 0.446], [6.697, 8.368, 8.44], [2.294, 7.871, 8.654], [2.948, 5.616, 3.577], [0.759, 3.88, 3.6], [5.928, 9.16, 4.749], [10.07, 3.824, 6.302], [0.065, 9.451, 2.457]], "Si": [[4.796, 0.884, 9.841], [1.176, 4.736, 10.209]]}}, "run_times": ["a learned potential's quench at 7 K/ps in LAMMPS, 4 melts to a run, 4 runs (399 atoms): 2,987 to 3,043 s each on 4 vCPUs (Intel Xeon).", "a learned potential's quench of 6 small cells in LAMMPS (81 atoms): 216 s on 4 vCPUs (AMD EPYC).", "r²SCAN relaxation, 6 runs (78 to 81 atoms): 21 to 95 s each on 16 vCPUs (AMD EPYC, Intel Xeon).", "r²SCAN single point, 6 runs (78 to 81 atoms): 9 to 14 s each on 16 vCPUs (Intel Xeon).", "HSE06 single point, 6 runs (78 to 81 atoms): 18 to 53 s each on 16 vCPUs (Intel Xeon)."]}